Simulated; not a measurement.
{"formula": "Ti4TaC5", "space_group": "I4/m", "property": "phonon spectrum", "method": {"name": "harmonic phonons by finite displacements in r²SCAN", "program": "The DFT code for the forces and phonopy 4.13 for the interpolation, with our own scripts for the force constants and sums", "known_error": "In our tests on crystals that r²SCAN makes metals without moments, the entropy at 298 K was typically 2% from the measured one and at worst 13% too low (13 crystals), the highest optical frequency at Γ, without any longitudinal shift, typically 4% and at worst 14% (14), and the zone's boundary wasn't tested."}, "notes": ["The force constants are from frozen waves at 8 distinct wavevectors, on a superlattice that is at least 13 Å across.", "The electrons are smeared by 0.15 eV, which weakens any anomaly that comes from the Fermi surface.", "The sums over the modes are given whether or not the crystal survives to each temperature, and leave out anharmonicity, thermal expansion and the electrons' part.", "The k-points can move a metal's low modes far: in our tests a denser mesh raised one by half in one metal, and made a large imaginary one real in another.", "An instability that the Fermi surface causes between the calculated wavevectors could be missed, as could a weak one to a uniform strain.", "The Debye temperature is that of a Debye spectrum with the same mean frequency, and can lie far from the usual one, which rests on the sound waves.", "The dispersion's lines are in the reciprocal axes of the conventional cell, and run from Γ up to the wave that doubles the primitive cell. A point with * is interpolated, which is least sure for the lowest branches, and can make a real mode imaginary.", "Wavevectors q are in the reciprocal axes of the conventional cell. After ≡ comes the shortest equivalent one.", "The values leave out spin–orbit coupling."], "structure": {"cell": {"a": 6.889, "c": 4.36}, "sites": [["Ti", "8h", 0.1986, 0.4009, 0], ["Ta", "2a", 0, 0, 0], ["C", "2b", 0, 0, 0.5], ["C", "8h", 0.1, 0.6985, 0]], "relaxed_in": "r²SCAN", "starting_structure": "a guess, made by putting other elements into another crystal's structure, and relaxing or resizing it with learned potentials"}, "values": {"has_imaginary_modes": false, "highest_frequency_cm-1": 786, "optical_frequencies_at_gamma_cm-1": [209, 215, 215, 286, 298, 303, 303, 306, 338, 338, 356, 363, 531, 536, 536, 557, 557, 558, 588, 603, 603, 622, 634, 652, 652, 663, 706], "frequencies_at_zone_boundary_cm-1": {"q = (1/2, 1/2, 0)": [122, 128, 165, 184, 201, 265, 276, 280, 287, 292, 306, 316, 325, 346, 360, 521, 523, 538, 543, 546, 547, 582, 588, 591, 610, 635, 637, 656, 664, 698], "q = (1/2, 0, 1/2)": [136, 144, 168, 214, 238, 247, 252, 264, 270, 305, 323, 352, 354, 386, 427, 537, 545, 563, 564, 569, 572, 593, 604, 618, 634, 660, 674, 677, 717, 786], "q = (0, 0, 1) ≡ (1, 0, 0)": [145, 151, 151, 238, 243, 252, 258, 258, 276, 276, 321, 321, 331, 337, 341, 526, 528, 528, 540, 540, 541, 556, 564, 572, 572, 638, 657, 657, 690, 702]}, "dispersion_cm-1": {"(ζ, 0, 0)": {"ζ = 0": [0, 0, 0, 209, 215, 215, 286, 298, 303, 303, 306, 338, 338, 356, 363, 531, 536, 536, 557, 557, 558, 588, 603, 603, 622, 634, 652, 652, 663, 706], "ζ = 1/2*": [110, 122, 146, 212, 214, 223, 270, 278, 294, 296, 307, 325, 327, 336, 374, 519, 526, 528, 536, 554, 561, 567, 574, 589, 624, 628, 633, 638, 660, 716], "ζ = 1": [145, 151, 151, 238, 243, 252, 258, 258, 276, 276, 321, 321, 331, 337, 341, 526, 528, 528, 540, 540, 541, 556, 564, 572, 572, 638, 657, 657, 690, 702]}, "(ζ, ζ, 0)": {"ζ = 0": [0, 0, 0, 209, 215, 215, 286, 298, 303, 303, 306, 338, 338, 356, 363, 531, 536, 536, 557, 557, 558, 588, 603, 603, 622, 634, 652, 652, 663, 706], "ζ = 1/4*": [86, 93, 127, 205, 207, 220, 281, 281, 298, 305, 313, 320, 332, 350, 365, 523, 527, 534, 550, 555, 571, 576, 579, 595, 605, 623, 636, 660, 672, 710], "ζ = 1/2": [122, 128, 165, 184, 201, 265, 276, 280, 287, 292, 306, 316, 325, 346, 360, 521, 523, 538, 543, 546, 547, 582, 588, 591, 610, 635, 637, 656, 664, 698]}, "(0, 0, ζ)": {"ζ = 0": [0, 0, 0, 209, 215, 215, 286, 298, 303, 303, 306, 338, 338, 356, 363, 531, 536, 536, 557, 557, 558, 588, 603, 603, 622, 634, 652, 652, 663, 706], "ζ = 1/2*": [143, 143, 168, 233, 233, 248, 265, 265, 273, 278, 287, 382, 391, 391, 408, 529, 529, 570, 573, 575, 575, 598, 598, 613, 624, 678, 694, 694, 703, 785], "ζ = 1": [145, 151, 151, 238, 243, 252, 258, 258, 276, 276, 321, 321, 331, 337, 341, 526, 528, 528, 540, 540, 541, 556, 564, 572, 572, 638, 657, 657, 690, 702]}}, "density_of_states": {"bin_width_cm-1": 40, "percent_of_modes": [0, 0, 2, 7, 1, 7, 11, 9, 7, 5, 1, 0, 1, 14, 13, 8, 8, 4, 1, 1]}, "mean_frequency_cm-1": 434, "mean_frequency_by_element_cm-1": {"Ti": 296, "Ta": 164, "C": 598}, "debye_temperature_of_the_mean_frequency_K": 832, "widest_gap_cm-1": 85, "branch_groups": [{"branches": 3, "range_cm-1": [0, 169], "kinetic_energy_percent": {"Ta": 81, "Ti": 16}}, {"branches": 12, "range_cm-1": [184, 427], "kinetic_energy_percent": {"Ti": 94}}, {"branches": 15, "range_cm-1": [512, 786], "kinetic_energy_percent": {"C": 98}}], "zero_point_energy_meV_per_atom": 80.7, "vibrational_free_energy_meV_per_atom": {"50 K": 81, "100 K": 80, "200 K": 75, "298 K": 64, "600 K": -4, "1000 K": -147}, "vibrational_entropy_J_per_K_mol_atoms": {"50 K": 0.3, "100 K": 2.2, "200 K": 8.0, "298 K": 14.0, "600 K": 28.1, "1000 K": 40.1}, "isochoric_heat_capacity_J_per_K_mol_atoms": {"50 K": 1.1, "100 K": 4.9, "200 K": 12.4, "298 K": 17.3, "600 K": 22.5, "1000 K": 24.0}, "isochoric_specific_heat_at_298_K_J_per_g_K": 0.399, "mean_on_site_force_constant_N_per_m": {"Ti": 264, "Ta": 331, "C": 258}, "rms_displacement_along_one_axis_at_298_K_Å": {"Ti": 0.051, "Ta": 0.046, "C": 0.056}, "rms_displacement_along_one_axis_at_0_K_Å": {"Ti": 0.036, "Ta": 0.025, "C": 0.05}, "rms_displacement_by_axis_at_298_K_Å": {"Ti": {"c": 0.051, "perpendicular to c": 0.05}, "Ta": {"c": 0.045, "perpendicular to c": 0.046}, "C": {"c": 0.056, "perpendicular to c": 0.056}}}, "ground_state": {"method": "r²SCAN", "program": "dft", "energy_above_hull_meV_per_atom": 0, "magnetic_order": "none"}, "notes_on_the_results": {"notes": ["The zone's boundary is listed only where a wave doubles the cell. The softest mode there has 79% of its kinetic energy on Ta and 18% on Ti, and moves the atoms mostly perpendicular to c. Ta moves furthest."]}, "run_times": {"this_property": ["r²SCAN single point (10 atoms, 864 k-points): 18 s on 4 vCPUs (Intel Xeon).", "r²SCAN single point, 80 runs: from 27 s (20 atoms, 432 k-points) to 7.1 min (60 atoms, 144 k-points) on 16 vCPUs, summing to 2.8 h.", "phonopy, phonon spectrum and thermal properties from given force constants (10 atoms): 2 s on 4 vCPUs (AMD EPYC).", "phonopy, phonon density of states from given force constants (10 atoms): 2 s on 4 vCPUs (AMD EPYC).", "phonopy, phonon dispersion from given force constants (10 atoms): 1 s on 4 vCPUs (AMD EPYC).", "Together these used 44 vCPU-hours."]}}